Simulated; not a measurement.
{"material": "Fd-3m C(100) on C2/c Nb₂O₅(111)", "family": "junctions of semiconductors and insulators", "design": {"substrate": "Nb2O5", "film": "C", "fit": 1}, "method": "One abrupt interface between two stoichiometric slabs in vacuum, at 0 K, with the film strained to the substrate. Indices are on the axes of each space group's standard setting. Each crystal was relaxed beforehand in r²SCAN+rVV10 in VASP. The learned potential PET-MAD ranked its faces and endings, and with D3 chose the arrangement, and but for magnetic metals and some other magnets set the film's thinning and inner displacements and each slab's far face, which DFT holds as they are. r²SCAN+rVV10 in our DFT code (PAW, 480 eV, dipole correction) relaxed up to 6 Å on each side of the interface, and the same atoms of each slab alone, for up to three pairs of endings. The values are those of the pair with the highest work of separation less the cost of its two cuts, which is the potential's less what the bare slabs gain in DFT. Band edges are those of the unstrained bulk crystals in HSE06, plus any spin–orbit shift from r²SCAN in VASP, lined up by the atoms' potentials in each slab's middle, and followed to the interface along any field there.", "check_against_measurements": {"summary": "The valence offsets were compared with published measurements on 103 pairs, whatever face was measured, and the conduction offsets on 40, many of them derived from measured gaps. They were 0.91 and 0.93 eV off (root mean square). Half of the valence offsets were within 0.38 eV, but 19 missed by over 1 eV, and the worst by 3.9 eV. Sorted afterwards, those with a face that is said to be made neutral by a partly filled plane, or with a warning of a field, did no better than predicting no change, and those with a gap of over 6 eV were about 1.2 eV off. The work and the dipole are unchecked. About a fifth of the library was added after this comparison: most of its magnets, ordered alloys and semimetals, every crystal of over 24 atoms, and those with Pr, Nd or a noble gas.", "properties": {"valence offset": {"bar": "missed, with a mean error in a change of 0.92 eV, against a bar of 0.35 and 1.76 for predicting no change", "least_change_taken_as_resolved": "0.95 eV"}, "conduction offset": {"bar": "missed, with a mean error in a change of 0.70 eV, against a bar of 0.35 and 1.42 for predicting no change", "least_change_taken_as_resolved": "0.95 eV"}}}, "known_limit": "Our DFT code often warns that a k-mesh, which is shifted off Γ, lacks the crystal's symmetry. For 107 bulk crystals with that warning, the HSE06 gaps were within 0.1 eV of VASP's. Its effect on the slabs is untested.", "warnings": ["Nothing tests how far the two crystals would react in time, or whether this interface could be grown. Other faces, endings or oxygen contents can give very different values."], "caution": "Some of these results are doubtful; see the notes after them.", "substrate": {"formula": "Nb2O5", "space_group": "C2/c", "lattice_lengths_A": [12.77, 4.868, 5.545], "face": "(111)", "cells_in_the_ending": 1, "outer_planes_before_relaxing": "O₂, O₂ at 0.7 Å, Nb₂ at 0.9 Å, O₂ at 1.3 Å", "on_the_relaxed_bare_face": "each element's outermost atom lies at a depth of 0.0 Å for O and 0.8 Å for Nb", "hse06_gap_eV": 4.11, "r2scan_rvv10_gap_without_spin_orbit_coupling_eV": 3.09, "spin_orbit_coupling_included": true, "bare_ionisation_energy_eV": 8.3, "bare_electron_affinity_eV": 4.19}, "film": {"formula": "C", "space_group": "Fd-3m", "lattice_lengths_A": [3.559, 3.559, 3.559], "face": "(100)", "cells_in_the_ending": 1, "outer_planes_before_relaxing": "C, C at 0.9 Å, C at 1.8 Å, C at 2.7 Å", "note": "The lattice lengths are the unstrained crystal's, and the bare levels the strained film's.", "hse06_gap_eV": 5.3, "r2scan_rvv10_gap_without_spin_orbit_coupling_eV": 4.34, "spin_orbit_coupling_included": false, "bare_ionisation_energy_eV": 6.56, "bare_electron_affinity_eV": 1.25}, "fit": "8 cells of C(100) on 1 of Nb₂O₅(111), with [010] along [1-10], in 50.3 Å² and 228 atoms; the film is strained by +4.4% and −4.8% in the plane and +0.5% along its normal", "values": {"valence_offset_eV": 2.42, "conduction_offset_eV": 3.62, "work_of_separation_J_per_m2": 1.36, "shortest_distance_across_A": 1.38, "interface_dipole_eV": 0.68, "alignment": "staggered (type II), with the lower conduction edge in Nb₂O₅ and the higher valence edge in C"}, "standard_errors": {}, "definitions": {"valence_offset_eV": "The film's valence edge less the substrate's.", "conduction_offset_eV": "The film's conduction edge less the substrate's.", "work_of_separation_J_per_m2": "The energy to part the interface into two relaxed slabs, with the film still strained.", "shortest_distance_across_A": "The shortest distance between an atom of the substrate and one of the film.", "interface_dipole_eV": "How far joining raises the film's levels against the substrate's, from where a common vacuum level puts them."}, "search": ["the learned potential PET-MAD, with D3's dispersion, relaxed 32 placings, and has a work of separation of 1.27 J/m² for this one", "Nb₂O₅ ends, before relaxing and in one cell of its face, in O₂, O₂ at 0.7 Å, Nb₂ at 0.9 Å, O₂ at 1.3 Å", "C ends, before relaxing and in one cell of its face, in C, C at 0.9 Å, C at 1.8 Å, C at 2.7 Å", "the far face of C, away from the interface, is capped with hydrogen, which the count of atoms includes"], "other_endings": [], "bonding": "shortest distance across 1.38 Å (C–O, the film's atom first); contacts within 1.17 times their covalent radii and 0.7 Å of both atoms' shortest: C–O 4.0 per nm² at 1.38–1.40 Å, C–Nb 4.0 per nm² at 2.22–2.25 Å", "structure": {"cell_A": [[6.833, 0.0, 0.0], [-0.388, 7.368, 0.0], [0.0, 0.0, 48.0]], "symbols": "O O O O Nb Nb O O Nb Nb O O O O O O O O Nb Nb O O Nb Nb O O O O O O O O Nb Nb O O Nb Nb O O O O O O O O Nb Nb O O Nb Nb O O O O O O O O Nb Nb O O Nb Nb O O O O O O O O Nb Nb O O Nb Nb O O O O C C C C C C C C C C C C C C C C H H C C C C C C C C C C C C C C C C H H C C C C C C C C C C C C C C C C H H C C C C C C C C C C C C C C C C H H C C C C C C C C C C C C C C C C H H C C C C C C C C C C C C C C C C H H C C C C C C C C C C C C C C C C H H C C C C C C C C C C C C C C C C H H", "substrate_atoms": 84, "positions_from_the_learned_potential_A": [[-0.25, 6.37, 6.53], [2.69, 7.03, 6.67], [1.67, 4.18, 7.11], [4.66, 4.44, 7.28], [-0.2, 4.58, 7.34], [6.73, 0.65, 7.52], [6.51, 2.4, 6.98], [3.4, 2.09, 7.97], [3.18, 3.86, 8.27], [3.29, 0.1, 8.31], [5.26, 0.16, 8.48], [1.31, 0.68, 8.71], [-0.06, 5.03, 9.03], [2.54, 5.73, 9.22], [1.75, 3.26, 9.87], [4.32, 3.9, 10.01], [3.35, 1.0, 10.5], [6.3, 1.6, 10.73], [1.4, 1.61, 10.79], [1.27, 5.21, 10.78], [0.85, 6.93, 11.09], [4.81, 6.37, 11.3], [4.86, 0.74, 11.67], [4.72, 4.37, 11.7], [-0.21, 4.36, 11.67], [2.69, 5.0, 12.04], [1.72, 2.1, 12.47], [4.29, 2.68, 12.59], [3.5, 0.21, 13.21], [6.07, 0.79, 13.34], [4.71, 5.26, 13.77], [0.79, 5.88, 14.06], [2.71, 5.88, 14.07], [2.93, 2.14, 14.13], [2.59, 3.87, 14.49], [6.55, 3.27, 14.62], [6.21, 5.0, 14.99], [6.43, 1.26, 15.04], [1.51, 1.26, 15.05], [4.43, 1.88, 15.34], [3.07, 6.35, 15.77], [5.63, 6.93, 15.9], [4.85, 4.45, 16.52], [0.58, 5.03, 16.65], [6.44, 2.13, 17.07], [2.53, 2.76, 17.36], [4.44, 2.75, 17.37], [4.28, 6.38, 17.43], [4.33, 0.75, 17.8], [1.45, 0.14, 17.92], [1.11, 1.87, 18.29], [0.94, 5.5, 18.35], [2.86, 5.5, 18.36], [5.77, 6.12, 18.65], [4.8, 3.22, 19.08], [0.54, 3.8, 19.2], [6.58, 1.33, 19.82], [2.32, 1.91, 19.95], [0.96, 6.38, 20.38], [3.86, 6.98, 20.67], [5.77, 7.0, 20.64], [6.0, 3.27, 20.71], [5.68, 4.98, 21.13], [2.76, 4.38, 21.23], [2.42, 6.11, 21.57], [2.67, 2.39, 21.64], [4.58, 2.42, 21.69], [0.66, 3.05, 22.06], [6.55, 0.1, 22.33], [2.29, 0.67, 22.48], [1.12, 5.51, 23.21], [3.74, 6.1, 23.2], [2.73, 3.28, 23.77], [5.7, 3.95, 24.39], [0.73, 3.77, 24.05], [0.91, 0.09, 24.0], [0.5, 1.83, 24.36], [4.66, 1.4, 24.52], [4.14, 3.05, 25.05], [3.96, 6.86, 24.78], [5.9, 6.64, 24.87], [2.46, 0.03, 25.1], [1.26, 3.87, 25.88], [3.41, 5.33, 25.89], [4.18, 2.89, 40.45], [3.19, 3.71, 39.61], [2.38, 2.8, 38.71], [3.29, 1.88, 37.82], [4.09, 2.8, 36.93], [3.19, 3.72, 36.04], [2.38, 2.8, 35.15], [3.29, 1.88, 34.25], [4.09, 2.8, 33.36], [3.19, 3.72, 32.46], [2.38, 2.8, 31.57], [3.28, 1.87, 30.68], [4.08, 2.8, 29.82], [3.17, 3.72, 28.98], [2.41, 2.88, 27.95], [3.55, 2.28, 27.14], [4.98, 3.5, 40.71], [3.84, 2.7, 41.47], [0.76, 2.89, 40.45], [6.61, 3.71, 39.61], [5.8, 2.8, 38.71], [6.7, 1.88, 37.82], [0.68, 2.8, 36.93], [6.61, 3.72, 36.04], [5.8, 2.8, 35.15], [6.7, 1.88, 34.25], [0.68, 2.8, 33.36], [6.61, 3.72, 32.46], [5.8, 2.8, 31.57], [6.71, 1.89, 30.67], [0.68, 2.8, 29.73], [6.61, 3.72, 28.81], [5.77, 2.74, 27.97], [6.36, 1.44, 27.32], [1.57, 3.5, 40.71], [0.43, 2.7, 41.47], [2.57, 1.05, 40.45], [1.58, 1.87, 39.61], [0.77, 0.96, 38.71], [1.68, 0.04, 37.82], [2.48, 0.96, 36.93], [1.58, 1.88, 36.04], [0.77, 0.96, 35.15], [1.68, 0.03, 34.25], [2.48, 0.96, 33.36], [1.58, 1.88, 32.46], [0.77, 0.96, 31.57], [1.69, 0.04, 30.68], [2.48, 0.96, 29.73], [1.58, 1.88, 28.79], [0.76, 0.88, 27.96], [0.96, 6.96, 27.33], [3.37, 1.66, 40.71], [2.23, 0.85, 41.47], [3.99, 6.58, 40.45], [3.39, 0.03, 39.61], [2.19, 6.48, 38.71], [3.09, 5.56, 37.82], [3.9, 6.48, 36.93], [3.38, 0.03, 36.04], [2.19, 6.48, 35.15], [3.09, 5.56, 34.25], [3.9, 6.48, 33.36], [3.38, 0.03, 32.46], [2.19, 6.48, 31.57], [3.09, 5.57, 30.68], [3.9, 6.48, 29.74], [3.39, 0.04, 28.79], [2.2, 6.41, 27.96], [2.88, 5.2, 27.17], [4.79, 7.18, 40.71], [3.65, 6.38, 41.47], [5.99, 1.05, 40.45], [5.0, 1.87, 39.61], [4.19, 0.96, 38.71], [5.09, 0.04, 37.82], [5.9, 0.96, 36.93], [4.99, 1.88, 36.04], [4.19, 0.96, 35.15], [5.09, 0.03, 34.25], [5.9, 0.96, 33.36], [4.99, 1.88, 32.46], [4.19, 0.96, 31.57], [5.08, 0.03, 30.68], [5.89, 0.96, 29.83], [4.97, 1.89, 28.98], [4.19, 1.06, 27.95], [5.39, 0.44, 27.25], [-0.04, 1.66, 40.71], [5.65, 0.85, 41.47], [0.57, 6.58, 40.45], [6.8, 0.03, 39.61], [5.61, 6.48, 38.71], [6.51, 5.56, 37.82], [0.48, 6.48, 36.93], [6.8, 0.03, 36.04], [5.61, 6.48, 35.15], [6.51, 5.56, 34.25], [0.48, 6.48, 33.36], [6.8, 0.03, 32.46], [5.61, 6.48, 31.57], [6.51, 5.55, 30.68], [0.49, 6.48, 29.83], [6.8, 0.03, 29.0], [5.62, 6.55, 27.97], [0.01, 5.98, 27.34], [1.37, 7.18, 40.71], [0.23, 6.38, 41.47], [2.38, 4.74, 40.45], [1.39, 5.55, 39.61], [0.58, 4.64, 38.71], [1.48, 3.72, 37.82], [2.29, 4.64, 36.93], [1.38, 5.56, 36.04], [0.58, 4.64, 35.15], [1.48, 3.72, 34.25], [2.29, 4.64, 33.36], [1.38, 5.56, 32.46], [0.58, 4.64, 31.57], [1.48, 3.71, 30.68], [2.29, 4.63, 29.83], [1.43, 5.55, 28.98], [0.61, 4.73, 28.0], [1.71, 4.08, 27.15], [3.18, 5.34, 40.71], [2.04, 4.54, 41.47], [5.79, 4.74, 40.45], [4.8, 5.55, 39.61], [3.99, 4.64, 38.71], [4.9, 3.72, 37.82], [5.7, 4.64, 36.93], [4.8, 5.56, 36.04], [3.99, 4.64, 35.15], [4.9, 3.72, 34.25], [5.7, 4.64, 33.36], [4.8, 5.56, 32.46], [3.99, 4.64, 31.57], [4.9, 3.72, 30.67], [5.71, 4.64, 29.74], [4.8, 5.56, 28.81], [3.97, 4.54, 28.02], [4.62, 3.38, 27.2], [-0.24, 5.34, 40.71], [5.45, 4.54, 41.47]], "relaxed_positions_A": [[-0.25, 6.37, 6.53], [2.69, 7.03, 6.67], [1.67, 4.18, 7.11], [4.66, 4.44, 7.28], [-0.2, 4.58, 7.34], [6.73, 0.65, 7.52], [6.51, 2.4, 6.98], [3.4, 2.09, 7.97], [3.18, 3.86, 8.27], [3.29, 0.1, 8.31], [5.26, 0.16, 8.48], [1.31, 0.68, 8.71], [-0.06, 5.03, 9.03], [2.54, 5.73, 9.22], [1.75, 3.26, 9.87], [4.32, 3.9, 10.01], [3.35, 1.0, 10.5], [6.3, 1.6, 10.73], [1.4, 1.61, 10.79], [1.27, 5.21, 10.78], [0.85, 6.93, 11.09], [4.81, 6.37, 11.3], [4.86, 0.74, 11.67], [4.72, 4.37, 11.7], [-0.21, 4.36, 11.67], [2.69, 5.0, 12.04], [1.72, 2.1, 12.47], [4.29, 2.68, 12.59], [3.5, 0.21, 13.21], [6.07, 0.79, 13.34], [4.71, 5.26, 13.77], [0.79, 5.88, 14.06], [2.71, 5.88, 14.07], [2.93, 2.14, 14.13], [2.59, 3.87, 14.49], [6.55, 3.27, 14.62], [6.21, 5.0, 14.99], [6.43, 1.26, 15.04], [1.51, 1.26, 15.05], [4.43, 1.88, 15.34], [3.07, 6.35, 15.77], [5.63, 6.93, 15.9], [4.85, 4.45, 16.52], [0.58, 5.03, 16.65], [6.44, 2.13, 17.07], [2.53, 2.76, 17.36], [4.44, 2.75, 17.37], [4.28, 6.38, 17.43], [4.33, 0.75, 17.8], [1.45, 0.14, 17.92], [1.11, 1.87, 18.29], [0.94, 5.5, 18.35], [2.86, 5.5, 18.36], [5.77, 6.12, 18.65], [4.8, 3.22, 19.08], [0.54, 3.8, 19.2], [6.58, 1.33, 19.82], [2.32, 1.91, 19.95], [0.96, 6.38, 20.38], [3.86, 6.98, 20.65], [5.76, 6.99, 20.66], [6.02, 3.25, 20.74], [5.67, 4.98, 21.11], [2.78, 4.37, 21.19], [2.43, 6.09, 21.59], [2.69, 2.38, 21.66], [4.6, 2.38, 21.68], [0.66, 3.03, 22.04], [6.54, 0.09, 22.34], [2.28, 0.66, 22.45], [1.13, 5.5, 23.19], [3.75, 6.12, 23.19], [2.73, 3.26, 23.69], [5.72, 3.91, 24.46], [0.71, 3.75, 24.08], [0.96, 0.07, 24.01], [0.53, 1.83, 24.34], [4.68, 1.38, 24.56], [4.07, 3.02, 25.08], [4.03, 6.84, 24.8], [5.96, 6.61, 24.89], [2.48, 0.01, 25.07], [1.36, 3.86, 25.87], [3.44, 5.35, 25.9], [4.21, 2.9, 40.47], [3.22, 3.72, 39.63], [2.41, 2.8, 38.72], [3.31, 1.88, 37.84], [4.12, 2.8, 36.95], [3.22, 3.72, 36.06], [2.41, 2.8, 35.16], [3.31, 1.88, 34.27], [4.12, 2.8, 33.37], [3.22, 3.72, 32.48], [2.41, 2.8, 31.58], [3.31, 1.87, 30.69], [4.11, 2.81, 29.84], [3.2, 3.73, 28.99], [2.42, 2.89, 27.97], [3.57, 2.28, 27.14], [5.01, 3.51, 40.73], [3.87, 2.7, 41.48], [0.79, 2.9, 40.47], [6.64, 3.72, 39.63], [5.83, 2.8, 38.72], [6.73, 1.88, 37.84], [0.7, 2.8, 36.95], [6.63, 3.72, 36.06], [5.83, 2.8, 35.16], [6.73, 1.88, 34.27], [0.7, 2.8, 33.37], [6.63, 3.72, 32.48], [5.83, 2.8, 31.58], [6.73, 1.9, 30.69], [0.7, 2.8, 29.74], [6.63, 3.72, 28.8], [5.79, 2.75, 27.95], [6.38, 1.44, 27.34], [1.59, 3.51, 40.73], [0.45, 2.7, 41.48], [2.6, 1.06, 40.47], [1.61, 1.88, 39.63], [0.8, 0.96, 38.72], [1.7, 0.04, 37.84], [2.51, 0.96, 36.95], [1.6, 1.88, 36.06], [0.8, 0.96, 35.16], [1.7, 0.04, 34.27], [2.51, 0.96, 33.37], [1.6, 1.88, 32.48], [0.8, 0.96, 31.58], [1.71, 0.05, 30.69], [2.51, 0.96, 29.74], [1.6, 1.88, 28.8], [0.77, 0.88, 27.98], [0.99, 6.96, 27.33], [3.4, 1.66, 40.73], [2.26, 0.86, 41.48], [4.01, 6.58, 40.47], [3.41, 0.03, 39.63], [2.22, 6.49, 38.72], [3.12, 5.57, 37.84], [3.92, 6.49, 36.95], [3.41, 0.04, 36.06], [2.22, 6.49, 35.16], [3.12, 5.57, 34.27], [3.92, 6.49, 33.37], [3.41, 0.04, 32.48], [2.22, 6.49, 31.58], [3.12, 5.57, 30.7], [3.93, 6.49, 29.75], [3.42, 0.05, 28.8], [2.22, 6.41, 27.97], [2.92, 5.2, 27.19], [4.81, 7.19, 40.73], [3.67, 6.39, 41.48], [6.01, 1.06, 40.47], [5.02, 1.88, 39.63], [4.21, 0.96, 38.72], [5.12, 0.04, 37.84], [5.92, 0.96, 36.95], [5.02, 1.88, 36.06], [4.22, 0.96, 35.16], [5.12, 0.04, 34.27], [5.92, 0.96, 33.37], [5.02, 1.88, 32.48], [4.22, 0.96, 31.58], [5.11, 0.03, 30.7], [5.91, 0.97, 29.85], [5.0, 1.9, 28.99], [4.22, 1.07, 27.96], [5.41, 0.44, 27.26], [-0.02, 1.66, 40.73], [5.67, 0.86, 41.48], [0.6, 6.58, 40.47], [6.83, 0.03, 39.63], [5.63, 6.49, 38.72], [6.53, 5.57, 37.84], [0.51, 6.49, 36.95], [6.83, 0.04, 36.06], [5.63, 6.49, 35.16], [6.53, 5.57, 34.27], [0.51, 6.49, 33.37], [6.83, 0.04, 32.48], [5.63, 6.49, 31.58], [6.54, 5.55, 30.69], [0.52, 6.48, 29.85], [6.82, 0.04, 29.03], [5.65, 6.56, 28.0], [0.04, 5.98, 27.33], [1.4, 7.19, 40.73], [0.26, 6.39, 41.48], [2.4, 4.74, 40.47], [1.41, 5.56, 39.63], [0.6, 4.65, 38.72], [1.51, 3.73, 37.84], [2.31, 4.65, 36.95], [1.41, 5.57, 36.06], [0.6, 4.65, 35.16], [1.51, 3.72, 34.27], [2.31, 4.65, 33.37], [1.41, 5.57, 32.48], [0.6, 4.65, 31.58], [1.5, 3.71, 30.7], [2.32, 4.63, 29.85], [1.44, 5.54, 29.0], [0.64, 4.72, 28.0], [1.74, 4.08, 27.17], [3.2, 5.35, 40.73], [2.06, 4.54, 41.48], [5.82, 4.74, 40.47], [4.83, 5.56, 39.63], [4.02, 4.65, 38.72], [4.92, 3.73, 37.84], [5.73, 4.65, 36.95], [4.83, 5.57, 36.06], [4.02, 4.65, 35.16], [4.92, 3.72, 34.27], [5.73, 4.65, 33.37], [4.83, 5.57, 32.48], [4.02, 4.65, 31.58], [4.93, 3.74, 30.69], [5.73, 4.65, 29.75], [4.83, 5.57, 28.82], [4.0, 4.56, 28.03], [4.65, 3.4, 27.19], [-0.21, 5.35, 40.73], [5.48, 4.54, 41.48]], "largest_force_eV_per_A": 0.143}, "notes_on_the_results": {"warnings": ["Alone, the slab of C has states deep in its gap, as a face that isn't fully reconstructed does. Its bare levels, the dipole and the work may therefore be far from a real surface's, and so may the line-up where the crystals hardly bond.", "The crystals have begun to react or mix, and the values include that. These atoms have lost at least half of their shortest bonds to their own crystal, and are bonded to the other: 1 O of Nb₂O₅ (from Nb to C)."]}, "run_times": ["structure search with the learned potential PET-MAD and D3 (228 atoms): 845 s on 16 vCPUs (AMD EPYC).", "r²SCAN+rVV10 potentials and edges of a bulk crystal in our DFT code, 2 runs (2 to 14 atoms): 7 to 8 s each on 16 vCPUs (AMD EPYC, Intel Xeon).", "HSE06 band edges of a bulk crystal in our DFT code, 2 runs (2 to 14 atoms): 4 to 19 s each on 16 vCPUs (AMD EPYC, Intel Xeon).", "r²SCAN+rVV10 relaxation of a slab in our DFT code, 4 runs (84 to 228 atoms): 70 to 1,948 s each on 16 vCPUs (AMD EPYC).", "r²SCAN+rVV10 single point of a slab in our DFT code, 3 runs (84 to 228 atoms): 39 to 189 s each on 16 vCPUs (AMD EPYC)."]}